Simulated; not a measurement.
{"formula": "Mg2GaSi", "space_group": "Amm2", "property": "Bader charges", "method": {"name": "r²SCAN, with Bader's analysis of the density", "program": "our DFT code", "known_error": "In our tests on over 100 crystals, our DFT code's and VASP's mean charges of an element differed by 0.01 e in the median, and by about 0.3 e at most, in perchlorates, where our DFT code's match a calculation with all the electrons."}, "notes": ["A Bader charge is not an oxidation state: in a salt it's usually smaller, and in an alloy it also counts how the atoms share the space.", "Our own script averages the atoms' charges, and gives any maximum of the density on a bond between two like atoms of a non-metal or metalloid to those atoms.", "Electrons between the atoms, as in an electride, count as an atom's unless the density has a maximum there."], "structure": {"cell": {"a": 3.917, "b": 4.109, "c": 9.531}, "sites": [["Mg", "2a", 0, 0, 0], ["Mg", "2b", 0.5, 0, 0.2761], ["Ga", "2a", 0, 0, 0.7168], ["Si", "2b", 0.5, 0, 0.5598]], "relaxed_in": "r²SCAN", "starting_structure": "a guess, made by putting other elements into another crystal's structure, and relaxing or resizing it with learned potentials"}, "values": {"mean_charges_e": {"Mg": 1.58, "Ga": -1.36, "Si": -1.79}, "mean_basin_volumes_Å3": {"Mg": 6.8, "Ga": 30.1, "Si": 33.0}}, "ground_state": {"method": "r²SCAN", "program": "our DFT code", "energy_above_hull_meV_per_atom": 46, "magnetic_order": "none"}, "run_times": {"this_property": ["Our DFT code, r²SCAN single point with Bader charges (4 atoms, 2,646 k-points): 29 s on 4 vCPUs (AMD EPYC)."]}}